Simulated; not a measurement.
{"formula": "Ta7Nb9", "space_group": "Pm-3m", "property": "Bader charges", "method": {"name": "r²SCAN, with Bader's analysis of the density", "program": "our DFT code", "known_error": "In our tests on over 100 crystals, our DFT code's and VASP's mean charges of an element differed by 0.01 e in the median, and by about 0.3 e at most, in perchlorates, where our DFT code's match a calculation with all the electrons."}, "notes": ["Sites are numbered by element in the order of the structure's list, and are given only where an element's atoms differ by 0.05 e or more.", "A Bader charge is not an oxidation state: in a salt it's usually smaller, and in an alloy it also counts how the atoms share the space.", "Our own script averages the atoms' charges, and gives any maximum of the density on a bond between two like atoms of a non-metal or metalloid to those atoms.", "Electrons between the atoms, as in an electride, count as an atom's unless the density has a maximum there.", "The values leave out spin–orbit coupling."], "values": {"mean_charges_e": {"Ta": -0.12, "Nb": 0.09}, "charges_of_unlike_sites_e": {"Ta1": -0.09, "Ta2": -0.15, "Ta3": -0.09}, "mean_basin_volumes_Å3": {"Ta": 18.9, "Nb": 17.4}}, "structure": {"cell": {"a": 6.611}, "sites": [["Ta", "1a", 0, 0, 0], ["Ta", "3c", 0, 0.5, 0.5], ["Ta", "3d", 0.5, 0, 0], ["Nb", "1b", 0.5, 0.5, 0.5], ["Nb", "8g", 0.2503, 0.2503, 0.2503]], "relaxed_in": "r²SCAN", "starting_structure": "a guess, made by putting other elements into another crystal's structure, and relaxing or resizing it with learned potentials"}, "ground_state": {"method": "r²SCAN", "program": "our DFT code", "energy_above_hull_meV_per_atom": 11, "magnetic_order": "none"}, "run_times": {"this_property": ["Our DFT code, r²SCAN single point with Bader charges (16 atoms, 500 k-points): 75 s on 4 vCPUs (AMD EPYC)."]}}